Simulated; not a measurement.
{"material": "amorphous Si₇₀Y₂₅Sr₅ oxide", "family": "silicate, aluminate and oxynitride glasses", "design": {"Al": 0, "Mg": 0, "Sr": 5, "La": 0, "Y": 25, "Sc": 0, "Ta": 0, "Ti": 0, "nitrogen": 0}, "nominal_atomic_percent": {"Si": 24.78, "Y": 8.85, "Sr": 1.77, "O": 64.6}, "method": "One small cell of this glass, which a learned potential quenched from the melt. r²SCAN in the DFT code relaxed the atoms without spin, in a cell whose volume the potential had set, and HSE06 was run on the result. A gap lies between a cell's highest filled and lowest empty levels at Γ, so tail and defect states count. The formation energy is from the elements' crystals and O₂ and N₂ molecules, with no correction. The quench is many orders of magnitude faster than any real melt's, and the glass has no hydrogen or pores, so a deposited film may be denser or lighter. This composition may crystallise or unmix when it is really melted.", "check_against_measurements": "None of these values has been checked against measurements.", "atoms_in_the_cell": {"O": 51, "Si": 20, "Sr": 2, "Y": 6}, "shows_crystalline_order": false, "formation_energy_ev_per_atom": -3.129, "r2scan_gap_ev": 4.93, "hse06_gap_ev": 6.034, "relaxation": {"converged": true, "steps": 10, "energy_change_ev": -0.129, "largest_force_left_ev_per_angstrom": 0.017}, "structure_from_the_learned_potential": {"cubic_cell_side_angstrom": 10.421, "positions_angstrom": {"O": [[0.586, 8.588, 7.165], [6.325, 10.37, 2.158], [6.784, 4.189, 7.927], [9.962, 9.368, 2.491], [2.189, 0.283, 0.85], [6.169, 8.418, 0.48], [6.751, 8.479, 4.021], [6.472, 9.702, 7.511], [3.597, 7.514, 6.261], [1.02, 7.078, 2.257], [9.05, 10.338, 7.778], [8.416, 2.981, 1.384], [6.822, 5.858, 3.289], [7.773, 6.777, 5.617], [8.905, 3.282, 9.239], [4.333, 8.768, 2.93], [4.71, 0.179, 0.03], [5.342, 0.025, 4.77], [0.167, 1.906, 0.313], [2.839, 10.084, 8.676], [9.453, 7.475, 0.603], [9.029, 5.827, 8.642], [7.254, 6.165, 10.398], [8.14, 8.186, 8.875], [1.785, 3.153, 7.643], [8.93, 4.241, 6.597], [5.28, 7.185, 8.689], [5.272, 5.83, 5.5], [2.723, 2.632, 10.335], [9.222, 1.297, 3.362], [4.974, 6.157, 0.865], [3.438, 1.319, 6.441], [2.809, 4.918, 1.211], [5.087, 3.482, 0.434], [1.602, 2.608, 5.052], [9.792, 3.899, 3.539], [7.223, 3.202, 3.553], [5.602, 2.492, 5.849], [3.725, 1.746, 3.868], [1.312, 0.355, 3.765], [9.743, 9.84, 5.193], [0.84, 0.84, 6.84], [7.274, 0.129, 9.905], [2.938, 6.025, 3.974], [9.068, 7.148, 3.314], [10.402, 4.533, 0.733], [3.609, 4.512, 8.958], [3.054, 8.322, 0.062], [1.745, 2.479, 2.341], [1.534, 5.942, 8.088], [3.028, 4.874, 6.315]], "Si": [[3.67, 6.076, 5.418], [1.918, 1.975, 6.547], [8.714, 2.82, 3.065], [5.78, 7.0, 10.195], [10.129, 0.004, 3.717], [8.377, 4.341, 8.112], [5.629, 9.538, 3.425], [7.584, 7.063, 4.008], [10.004, 7.788, 2.124], [3.589, 4.024, 0.134], [9.631, 3.232, 0.261], [2.442, 4.65, 7.808], [1.693, 1.809, 0.809], [6.138, 10.018, 0.573], [4.603, 1.415, 5.229], [3.195, 9.931, 10.226], [2.114, 1.754, 3.766], [10.284, 9.978, 6.758], [8.584, 6.918, 9.778], [7.727, 9.738, 8.502]], "Sr": [[10.118, 6.369, 6.357], [5.308, 2.226, 8.486]], "Y": [[6.862, 4.28, 5.507], [5.896, 7.768, 6.645], [2.511, 7.99, 8.151], [1.07, 4.843, 2.581], [3.308, 7.161, 1.984], [6.541, 4.512, 1.638]]}}, "structure_relaxed_by_dft": {"cubic_cell_side_angstrom": 10.421, "positions_angstrom": {"O": [[0.579, 8.595, 7.201], [6.376, 0.005, 2.154], [6.801, 4.255, 7.866], [9.965, 9.367, 2.485], [2.208, 0.268, 0.857], [6.232, 8.439, 0.517], [6.741, 8.487, 3.967], [6.449, 9.663, 7.55], [3.631, 7.474, 6.374], [0.977, 7.063, 2.268], [9.026, 10.328, 7.761], [8.403, 2.938, 1.337], [6.856, 5.791, 3.388], [7.784, 6.817, 5.636], [8.858, 3.244, 9.188], [4.339, 8.859, 2.911], [4.744, 0.165, 0.053], [5.385, 0.118, 4.722], [0.144, 1.842, 0.251], [2.877, 10.065, 8.706], [9.439, 7.482, 0.594], [9.042, 5.811, 8.671], [7.242, 6.149, 0.001], [8.106, 8.15, 8.852], [1.768, 3.137, 7.627], [8.974, 4.272, 6.58], [5.211, 7.125, 8.836], [5.309, 5.846, 5.53], [2.691, 2.631, 10.341], [9.249, 1.292, 3.37], [5.034, 6.216, 1.076], [3.425, 1.356, 6.363], [2.815, 4.947, 1.199], [5.076, 3.524, 0.406], [1.563, 2.606, 5.01], [9.741, 3.91, 3.45], [7.201, 3.135, 3.504], [5.578, 2.567, 5.805], [3.706, 1.791, 3.808], [1.33, 0.334, 3.756], [9.77, 9.815, 5.192], [0.839, 0.832, 6.831], [7.318, 0.127, 9.909], [2.952, 6.078, 4.049], [9.023, 7.148, 3.294], [10.402, 4.465, 0.642], [3.58, 4.505, 8.957], [3.101, 8.32, 0.118], [1.671, 2.469, 2.313], [1.517, 5.914, 8.046], [3.107, 4.817, 6.331]], "Si": [[3.71, 6.072, 5.473], [1.897, 1.979, 6.503], [8.695, 2.781, 3.01], [5.778, 7.012, 10.328], [10.144, 10.411, 3.718], [8.395, 4.353, 8.081], [5.655, 9.591, 3.406], [7.556, 7.081, 4.034], [9.971, 7.785, 2.125], [3.558, 4.014, 0.125], [9.604, 3.166, 0.2], [2.434, 4.629, 7.788], [1.662, 1.772, 0.785], [6.181, 10.039, 0.583], [4.6, 1.477, 5.165], [3.24, 9.919, 10.252], [2.091, 1.756, 3.728], [10.281, 9.974, 6.77], [8.562, 6.903, 9.784], [7.719, 9.725, 8.51]], "Sr": [[10.145, 6.402, 6.34], [5.298, 2.35, 8.389]], "Y": [[6.921, 4.321, 5.439], [5.916, 7.652, 6.834], [2.5, 7.98, 8.215], [1.015, 4.818, 2.481], [3.296, 7.202, 2.078], [6.536, 4.501, 1.674]]}}, "run_times": ["a learned potential's quench at 7 K/ps in LAMMPS, 4 melts to a run, 4 runs (399 to 401 atoms): 4,048 to 4,211 s each on 4 vCPUs (AMD EPYC).", "a learned potential's quench of 6 small cells in LAMMPS (82 atoms): 194 s on 4 vCPUs (AMD EPYC).", "r²SCAN relaxation, 6 runs (79 to 82 atoms): 34 to 82 s each on 16 vCPUs (Intel Xeon).", "r²SCAN single point, 6 runs (79 to 82 atoms): 6 to 18 s each on 16 vCPUs (AMD EPYC, Intel Xeon).", "HSE06 single point, 6 runs (79 to 82 atoms): 15 to 42 s each on 16 vCPUs (AMD EPYC, Intel Xeon)."]}